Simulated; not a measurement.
{"property": "segregation of a dopant, solute or vacancy to a planar fault", "host": "Ru", "host_structure": "hcp", "fault": "coherent twin boundary on (1 0 -1 2)", "guest": "interstitial O", "series": ["Interstitials at the coherent twin boundary on (1 0 -1 2) in hcp Ru"], "definition": "A segregation energy is that of the cell with the guest at a site, less that with it at the reference, 6.1 Å from the fault's middle. A negative one means that the fault binds the guest. The crystal is mirrored across the boundary.", "method": "r²SCAN, with plane waves and PAW, in a fixed periodic cell of 264 sites, in which the faults lie 17 Å apart and the guest 10.3 Å from its images. The learned potential PET-MAD, which knows no charge, relaxed 32 starts, in the empty spheres near the fault and far from it. r²SCAN relaxed every atom from 6 starts, among them the potential's lowest forms, keeping each start's symmetry. The plane waves faded out smoothly about a cutoff of 540 eV, with Gaussian smearing of 0.2 eV, and energies are taken to zero width. It was relaxed on 3×3×1 k-points, and its energy is on 6×6×2. The DFT code's search for lower electronic states ran on each final structure, on the coarser mesh, and included magnetic ones. PBEsol and RPBE repeated the main sites as single points on r²SCAN's structures, at 510 and 510 eV. The structures were scaled by 0.996 for PBEsol and 1.011 for RPBE, which brings the pure host to that functional's own volume. There is no spin–orbit coupling, and no vibration or temperature. Neighbours are listed out to 3.22 Å, or to 1.22 times the nearest one's distance if that is more.", "known_errors": "These segregation energies haven't been checked against measurements. Wider or longer cells, or denser k-meshes, moved the energies of ten substitutional solutes in nonmagnetic elemental metals by 0.005 eV (5%) on average, and at most by 0.02. Larger cells weren't tried in compounds. A search with three times the starts and no symmetry changed one of 13 cases drawn at random, none of them an interstitial, by over 0.01 eV. That was Ni in TiN, by 0.06, which can leave its site in several directions. A metal's expansion is an estimate, corrected by the finer mesh's stress and a guessed stiffness, and can differ by 0.05 Å from its relaxed structure's.", "doubts": ["Some of these results are doubtful; see the notes after them."], "segregation_energy_on_the_lowest_site_found_in_the_fault's_own_layers_eV": {"r2SCAN": -1.221, "PBEsol": -1.269, "RPBE": -1.117}, "agreement": "The methods agree on the sign. They span 0.152, or 13% of their mean size.", "sites": [{"height_ang": 0.0, "segregation_energy_eV": {"r2SCAN": -1.178}, "r2SCAN": {"neighbours_ang": "2 Ru at 1.929, 2 Ru at 1.963, 2 Ru at 3.132, 4 Ru at 3.161", "bader_charge_e": -0.98, "segregation_on_the_coarser_mesh_eV": -1.153}}, {"height_ang": -0.92, "segregation_energy_eV": {"r2SCAN": -1.221, "PBEsol": -1.269, "RPBE": -1.117}, "r2SCAN": {"neighbours_ang": "2 Ru at 1.962, 1 Ru at 2.034, 1 Ru at 2.052, 2 Ru at 2.565, 2 Ru at 3.023, 1 Ru at 3.087", "bader_charge_e": -0.99, "segregation_on_the_coarser_mesh_eV": -1.204}}, {"height_ang": -1.22, "segregation_energy_eV": {"r2SCAN": -1.208}, "r2SCAN": {"neighbours_ang": "1 Ru at 1.942, 3 Ru at 1.952, 2 Ru at 2.985, 2 Ru at 3.086, 1 Ru at 3.113, 2 Ru at 3.137, 1 Ru at 3.212", "bader_charge_e": -0.98, "segregation_on_the_coarser_mesh_eV": -1.203}}, {"height_ang": -6.13, "role": "the reference", "stands_at_eV": 0.0, "r2SCAN": {"neighbours_ang": "1 Ru at 1.883, 3 Ru at 1.912, 1 Ru at 2.840, 2 Ru at 3.088, 2 Ru at 3.101, 2 Ru at 3.114, 1 Ru at 3.178, 2 Ru at 3.194", "bader_charge_e": -0.98}}, {"height_ang": -6.17, "segregation_energy_eV": {"r2SCAN": 0.477}, "r2SCAN": {"neighbours_ang": "2 Ru at 1.981, 1 Ru at 1.994, 1 Ru at 2.114, 2 Ru at 2.151", "bader_charge_e": -1.06, "segregation_on_the_coarser_mesh_eV": 0.472}}], "relaxation_volume_at_the_reference_from_the_cell's_pressure_r2SCAN_ang3": 10.8, "clean_fault_r2SCAN": {"energy_mJ_per_m2": 981, "expansion_along_the_normal_ang": 0.09, "volume_for_each_site_ang3": 13.57}, "perfect_crystal_r2SCAN": {"space_group": "P6_3/mmc (194)", "unstrained_cell_to_which_the_indices_refer": {"a_ang": 2.704, "b_ang": 2.704, "c_ang": 4.263, "alpha": 90.0, "beta": 90.0, "gamma": 120.0}, "bulk_modulus_at_fixed_shape_and_sites_GPa": 338}, "structures_r2SCAN": {"about": "The atoms are those nearest the guest, in Å from it, with z along the fault's normal.", "cell_ang": [[8.113, -6.333, 0.0], [8.113, 6.333, 0.0], [0.0, 0.0, 34.85]], "at_a_height_of_-0.92_ang": ["O 0.000 0.000 0.000", "Ru -1.485 -0.044 1.281", "Ru 1.485 -0.044 1.281", "Ru 0.000 -1.979 -0.470", "Ru 0.000 1.712 -1.131", "Ru -1.386 -0.371 -2.126", "Ru 1.386 -0.371 -2.126", "Ru -1.369 2.537 0.911", "Ru 1.369 2.537 0.911", "Ru 0.000 -2.044 2.314", "Ru -2.706 1.641 -1.043", "Ru 2.706 1.641 -1.043", "Ru 0.000 1.671 2.889", "Ru -2.707 -1.952 -0.387", "Ru 2.707 -1.952 -0.387", "Ru 0.000 1.410 -3.671", "Ru -2.737 -2.023 2.288", "Ru 2.737 -2.023 2.288", "Ru -1.357 -2.938 -2.536", "Ru 1.357 -2.938 -2.536", "Ru -1.359 -0.343 3.883", "Ru 1.359 -0.343 3.883", "Ru -1.333 -3.800 0.913", "Ru 1.333 -3.800 0.913", "Ru 4.060 -0.081 0.938", "Ru -4.060 -0.081 0.938", "Ru -2.697 1.664 2.908", "Ru 2.697 1.664 2.908", "Ru 0.000 -1.193 -4.161", "Ru 0.000 4.372 -0.394"], "at_the_reference": ["O 0.000 0.000 0.000", "Ru 0.000 1.256 1.404", "Ru -1.512 -1.171 0.005", "Ru 1.512 -1.171 0.005", "Ru 0.000 0.750 -1.759", "Ru 0.000 -1.914 -2.098", "Ru -1.348 2.735 -0.487", "Ru 1.348 2.735 -0.487", "Ru -2.701 1.015 1.137", "Ru 2.701 1.015 1.137", "Ru -1.357 -0.739 2.704", "Ru 1.357 -0.739 2.704", "Ru 0.000 -2.751 1.591", "Ru -2.706 0.697 -1.548", "Ru 2.706 0.697 -1.548", "Ru -2.737 -1.900 -2.096", "Ru 2.737 -1.900 -2.096", "Ru -1.360 -3.661 -0.508", "Ru 1.360 -3.661 -0.508", "Ru -1.376 -0.166 -3.691", "Ru 1.376 -0.166 -3.691", "Ru 0.000 3.700 1.614", "Ru -1.414 1.870 3.331", "Ru 1.414 1.870 3.331", "Ru -2.707 -2.761 1.607", "Ru 2.707 -2.761 1.607", "Ru 4.065 -1.019 0.038", "Ru -4.065 -1.019 0.038", "Ru -1.366 2.430 -3.140", "Ru 1.366 2.430 -3.140"]}, "notes_on_the_results": {"doubts": ["From 1 of the 6 starts whole atomic planes slid, which moved or undid the fault. This cell's dense sheet of guests can bring that about, but a lone guest couldn't, so what slid is left out."]}, "run_times": ["r²SCAN relaxation of the perfect crystal, in the DFT code (2 atoms): 19 s on 8 vCPUs (AMD EPYC).", "a search of a boundary's structures on the learned potential PET-MAD (44 atoms): 78 s on 16 vCPUs (AMD EPYC).", "r²SCAN relaxation of a fault, with single points of it and of the perfect crystal, in the DFT code (44 atoms): 1,285 s on 16 vCPUs (AMD EPYC).", "a search of a guest's sites and forms on the learned potential PET-MAD (264 atoms): 270 s on 16 vCPUs (AMD EPYC).", "r²SCAN runs of the wide cell without a guest, in the DFT code, 2 runs (264 atoms): 813 to 1,162 s each on 16 vCPUs (AMD EPYC, Intel Xeon).", "r²SCAN relaxation and single point of a guest at one site, in the DFT code, 6 runs (265 atoms): 197 to 244 s each on one H200.", "PBEsol search for the perfect crystal's volume, in the DFT code (2 atoms): 7 s on 8 vCPUs (AMD EPYC).", "PBEsol single points on r²SCAN's structures, in the DFT code, 2 runs (265 atoms): 109 to 112 s each on one H100.", "RPBE search for the perfect crystal's volume, in the DFT code (2 atoms): 9 s on 8 vCPUs (AMD EPYC).", "RPBE single points on r²SCAN's structures, in the DFT code, 2 runs (265 atoms): 112 to 122 s each on one H100."]}